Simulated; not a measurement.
{"series": "Zn clusters on Ag(111)", "what_changes": "the number of atoms", "about": "These values are gathered from the members' own records, and the series may have further members that aren't given here. A pair of members is compared in the methods that have both. The methods disagree on it if two put it in opposite orders, each by more than any stated margin, and it's otherwise too close to tell if one is within that margin. Signs are counted likewise. A percentage is null where the mean size is within the margin. Agreement between methods doesn't show that they're right.", "quantities": [{"quantity": "heaped less flat, for the whole cluster (positive if flat is lower), in eV", "methods_and_checks": ["Slab DFT in our DFT code, on the lowest flat and heaped clusters that a search with learned potentials and DFT found. Each semilocal method relaxed those, and any hybrid's or VASP's values are single points. A positive binding is a gain. One that breaks or much stretches a bond of the slab counts as reacted, and is used only where no other was found, or where most clusters react. A cluster is heaped if an atom sits on top of others, or stands over 1.2 Å above one and clearly further from the slab, so an upright one counts. Any other is called flat, and can be tilted, puckered or even three-dimensional. Either may be a saddle. This method missed our own marks against measurements. In r²SCAN+rVV10, dimers' binding on metals had a median error of 47% (0.09 eV; always guessing the measured median gives 34%), too strong in 6 of 14, with the right sign in 10 of 11 changes over 0.1 eV. Lone atoms' binding, nearly all on metals, had a median error of 26% (0.53 eV; always guessing the measured median gives 15%), too strong in 21 of 26, with the right sign in 48 of 62 changes over 0.1 eV. Whether the flat cluster of six is the lower gave the observed wetting in 50 of 59 pairs, and wrongly said 'wets' in 9 and 'does not wet' in 0, while guessing that metals alone are wetted gets 50. No nitride, silica or passivated face was among these. The search can miss a form's lowest cluster, and the slab, its mesh or a sheet's cell can be too small. A search of twice the effort from another seed, on 25 random pairs whose surface mostly stays intact, ended over 0.1 eV lower for 8 of 129 structures and as much higher for 1 (by at most 1.2 eV, or 11% of that one's binding against free atoms). It found 6 forms that the first hadn't, and missed 3. With a denser mesh (and a metal one layer thicker) or a wider sheet, the binding per atom of 12 clusters of four against free atoms moved by at most 0.09 eV (2%). Heaped less flat moved by at most 0.11 eV (10% of its mean size), but for one case whose new search missed the lowest heap, by 2.0 eV."], "members": [{"member": "2 atoms", "r²SCAN+rVV10": 0.71, "RPBE": 0.22, "PBEsol": 0.68}, {"member": "4 atoms", "r²SCAN+rVV10": 0.39, "RPBE": 0.14, "PBEsol": 0.34}, {"member": "5 atoms", "r²SCAN+rVV10": 0.17, "RPBE": 0.06, "PBEsol": 0.16}, {"member": "6 atoms", "r²SCAN+rVV10": 0.05, "RPBE": 0.03, "PBEsol": 0.07}], "agreement": {"margin": 0.05, "all methods": {"on_each_member's_sign": {"agree": 3, "disagree": 0, "too_close_to_tell": 1}, "on_each_pair's_order": {"agree": 5, "disagree": 0, "too_close_to_tell": 1}}, "RPBE against r²SCAN+rVV10": {"on_each_member's_sign": {"agree": 3, "disagree": 0, "too_close_to_tell": 1}, "on_each_pair's_order": {"agree": 5, "disagree": 0, "too_close_to_tell": 1}, "mean_difference": -0.217, "mean_absolute_difference_as_percent_of_the_mean_size": 65.9, "mean_absolute_difference_in_changes_between_members_as_percent_of_their_mean_size": 70.5}, "PBEsol against r²SCAN+rVV10": {"on_each_member's_sign": {"agree": 3, "disagree": 0, "too_close_to_tell": 1}, "on_each_pair's_order": {"agree": 6, "disagree": 0}, "mean_difference": -0.0175, "mean_absolute_difference_as_percent_of_the_mean_size": 8.3, "mean_absolute_difference_in_changes_between_members_as_percent_of_their_mean_size": 10.5}}}, {"quantity": "binding of the last atom, against a lone adatom, in eV", "methods_and_checks": ["Slab DFT in our DFT code, on the lowest flat and heaped clusters that a search with learned potentials and DFT found. Each semilocal method relaxed those, and any hybrid's or VASP's values are single points. A positive binding is a gain. One that breaks or much stretches a bond of the slab counts as reacted, and is used only where no other was found, or where most clusters react. A cluster is heaped if an atom sits on top of others, or stands over 1.2 Å above one and clearly further from the slab, so an upright one counts. Any other is called flat, and can be tilted, puckered or even three-dimensional. Either may be a saddle. This method missed our own marks against measurements. In r²SCAN+rVV10, dimers' binding on metals had a median error of 47% (0.09 eV; always guessing the measured median gives 34%), too strong in 6 of 14, with the right sign in 10 of 11 changes over 0.1 eV. Lone atoms' binding, nearly all on metals, had a median error of 26% (0.53 eV; always guessing the measured median gives 15%), too strong in 21 of 26, with the right sign in 48 of 62 changes over 0.1 eV. Whether the flat cluster of six is the lower gave the observed wetting in 50 of 59 pairs, and wrongly said 'wets' in 9 and 'does not wet' in 0, while guessing that metals alone are wetted gets 50. No nitride, silica or passivated face was among these. The search can miss a form's lowest cluster, and the slab, its mesh or a sheet's cell can be too small. A search of twice the effort from another seed, on 25 random pairs whose surface mostly stays intact, ended over 0.1 eV lower for 8 of 129 structures and as much higher for 1 (by at most 1.2 eV, or 11% of that one's binding against free atoms). It found 6 forms that the first hadn't, and missed 3. With a denser mesh (and a metal one layer thicker) or a wider sheet, the binding per atom of 12 clusters of four against free atoms moved by at most 0.09 eV (2%). Heaped less flat moved by at most 0.11 eV (10% of its mean size), but for one case whose new search missed the lowest heap, by 2.0 eV."], "members": [{"member": "2 atoms", "r²SCAN+rVV10": 0.14, "RPBE": 0.08, "PBEsol": 0.04}, {"member": "3 atoms", "r²SCAN+rVV10": 0.46, "RPBE": 0.3, "PBEsol": 0.39}, {"member": "4 atoms", "r²SCAN+rVV10": 0.23, "RPBE": 0.12, "PBEsol": 0.14}, {"member": "5 atoms", "r²SCAN+rVV10": 0.52, "RPBE": 0.34, "PBEsol": 0.41}, {"member": "6 atoms", "r²SCAN+rVV10": 0.57, "RPBE": 0.37, "PBEsol": 0.47}], "agreement": {"margin": 0.05, "all methods": {"on_each_member's_sign": {"agree": 4, "disagree": 0, "too_close_to_tell": 1}, "on_each_pair's_order": {"agree": 7, "disagree": 0, "too_close_to_tell": 3}}, "RPBE against r²SCAN+rVV10": {"on_each_member's_sign": {"agree": 5, "disagree": 0}, "on_each_pair's_order": {"agree": 7, "disagree": 0, "too_close_to_tell": 3}, "mean_difference": -0.142, "mean_absolute_difference_as_percent_of_the_mean_size": 37.0, "mean_absolute_difference_in_changes_between_members_as_percent_of_their_mean_size": 30.4}, "PBEsol against r²SCAN+rVV10": {"on_each_member's_sign": {"agree": 4, "disagree": 0, "too_close_to_tell": 1}, "on_each_pair's_order": {"agree": 8, "disagree": 0, "too_close_to_tell": 2}, "mean_difference": -0.094, "mean_absolute_difference_as_percent_of_the_mean_size": 24.5, "mean_absolute_difference_in_changes_between_members_as_percent_of_their_mean_size": 7.8}}}, {"quantity": "energy per atom over the bulk metal, in eV", "methods_and_checks": ["Slab DFT in our DFT code, on the lowest flat and heaped clusters that a search with learned potentials and DFT found. Each semilocal method relaxed those, and any hybrid's or VASP's values are single points. A positive binding is a gain. One that breaks or much stretches a bond of the slab counts as reacted, and is used only where no other was found, or where most clusters react. A cluster is heaped if an atom sits on top of others, or stands over 1.2 Å above one and clearly further from the slab, so an upright one counts. Any other is called flat, and can be tilted, puckered or even three-dimensional. Either may be a saddle. This method missed our own marks against measurements. In r²SCAN+rVV10, dimers' binding on metals had a median error of 47% (0.09 eV; always guessing the measured median gives 34%), too strong in 6 of 14, with the right sign in 10 of 11 changes over 0.1 eV. Lone atoms' binding, nearly all on metals, had a median error of 26% (0.53 eV; always guessing the measured median gives 15%), too strong in 21 of 26, with the right sign in 48 of 62 changes over 0.1 eV. Whether the flat cluster of six is the lower gave the observed wetting in 50 of 59 pairs, and wrongly said 'wets' in 9 and 'does not wet' in 0, while guessing that metals alone are wetted gets 50. No nitride, silica or passivated face was among these. The search can miss a form's lowest cluster, and the slab, its mesh or a sheet's cell can be too small. A search of twice the effort from another seed, on 25 random pairs whose surface mostly stays intact, ended over 0.1 eV lower for 8 of 129 structures and as much higher for 1 (by at most 1.2 eV, or 11% of that one's binding against free atoms). It found 6 forms that the first hadn't, and missed 3. With a denser mesh (and a metal one layer thicker) or a wider sheet, the binding per atom of 12 clusters of four against free atoms moved by at most 0.09 eV (2%). Heaped less flat moved by at most 0.11 eV (10% of its mean size), but for one case whose new search missed the lowest heap, by 2.0 eV."], "members": [{"member": "2 atoms", "r²SCAN+rVV10": 0.54, "RPBE": 0.35, "PBEsol": 0.46}, {"member": "3 atoms", "r²SCAN+rVV10": 0.4, "RPBE": 0.27, "PBEsol": 0.33}, {"member": "4 atoms", "r²SCAN+rVV10": 0.4, "RPBE": 0.27, "PBEsol": 0.33}, {"member": "5 atoms", "r²SCAN+rVV10": 0.34, "RPBE": 0.22, "PBEsol": 0.28}, {"member": "6 atoms", "r²SCAN+rVV10": 0.29, "RPBE": 0.19, "PBEsol": 0.23}], "agreement": {"margin": 0.04, "all methods": {"on_each_member's_sign": {"agree": 5, "disagree": 0}, "on_each_pair's_order": {"agree": 8, "disagree": 0, "too_close_to_tell": 2}}, "RPBE against r²SCAN+rVV10": {"on_each_member's_sign": {"agree": 5, "disagree": 0}, "on_each_pair's_order": {"agree": 8, "disagree": 0, "too_close_to_tell": 2}, "mean_difference": -0.134, "mean_absolute_difference_as_percent_of_the_mean_size": 34.0, "mean_absolute_difference_in_changes_between_members_as_percent_of_their_mean_size": 33.9}, "PBEsol against r²SCAN+rVV10": {"on_each_member's_sign": {"agree": 5, "disagree": 0}, "on_each_pair's_order": {"agree": 9, "disagree": 0, "too_close_to_tell": 1}, "mean_difference": -0.068, "mean_absolute_difference_as_percent_of_the_mean_size": 17.3, "mean_absolute_difference_in_changes_between_members_as_percent_of_their_mean_size": 8.9}}}]}